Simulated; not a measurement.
{"formula": "Ca2EuP2", "space_group": "P-3m1", "property": "magnetic ground state among collinear orders", "method": {"name": "r²SCAN+rVV10", "program": "dft", "known_error": "On compounds whose moments are Eu's in our tests, it told rightly whether a magnet has a net moment or is an antiferromagnet in 40 of 65, gave a net moment to 25 of the 51 antiferromagnets, and gave moments to all 6 that have no magnetic order. Its competing phases and elements may have used any of our builds. Put on one zero, their energies agreed within 0.13 meV per atom in nine of ten, but about one magnetic run in fifty ended in another state."}, "notes": ["The moments are spins alone, and a site's is that within a sphere whose radius is about 0.4 of its atom's shortest bond.", "The polarisation is averaged over about 0.1 eV.", "r²SCAN can make the volume of a compound of divalent Eu 5% too small."], "caution": "Some of these results are doubtful; see the notes after them.", "structure": {"cell": {"a": 4.656, "c": 7.251}, "sites": [["Ca", "2d", "1/3", "2/3", 0.3499], ["Eu", "1a", 0, 0, 0], ["P", "2d", "1/3", "2/3", 0.7647]], "relaxed_in": "r²SCAN+rVV10", "starting_structure": "a guess, made by putting other elements into another crystal's structure, and relaxing or resizing it with learned potentials"}, "values": {"magnetic_order": "ferromagnetic", "kind_of_order_is_decided_in_this_method": false, "net_moment_μB_per_formula_unit": 7.0, "magnetisation_T": 0.6, "site_moments_μB": {"Eu": 6.85, "P": -0.05}, "spin_polarisation_at_fermi_level_percent": 100, "whole_band_gap_of_the_insulating_spin_eV": 1.86, "list_of_orders": [{"order": "spins opposed in none of the Eu–Eu pairs at 4.66 Å and all at 7.25 Å", "energy_meV_per_magnetic_atom": -0.2}, {"order": "parallel spins", "energy_meV_per_magnetic_atom": 0}, {"order": "spins opposed in none of the Eu–Eu pairs at 4.66 Å and half at 7.25 Å", "energy_meV_per_magnetic_atom": 0.2}, {"order": "spins opposed in 2/3 of the Eu–Eu pairs at 4.66 Å and none at 7.25 Å", "energy_meV_per_magnetic_atom": 8.7}]}, "ground_state": {"method": "r²SCAN+rVV10", "program": "dft", "energy_above_hull_meV_per_atom": 25}, "notes_on_the_results": {"notes": ["By their coarse meshes of k-points, the list's energies can be several meV off.", "The magnetic order is undecided, since the lowest states are too close to rank with confidence. One of them has opposed spins and no net moment, and the values are for another.", "This is the lowest state found from six collinear starts. The list's distances and energies, per Eu, are from rougher runs with fewer k-points, on the structure relaxed from parallel spins. With the full k-points, and relaxed only where that promised a gain, the best other state lies 0.1 meV per Eu higher. The list leaves out further states, from +8.7 up.", "It is a half-metal, with its gap in the minority spin. r²SCAN puts europium's filled 4f states too high, which often closes a gap, and then makes its magnetic order and spin polarisation unreliable. In that functional the crystal's electrons nearly fill whole bands, so the real one may well be a semiconductor.", "r²SCAN+rVV10 can choose the wrong magnetic order in a metal."]}}